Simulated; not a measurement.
{"series": "Adsorption of the radicals CH3, NH2, OH and F on bare monoclinic ZrO₂(001)", "what_changes": "the element", "about": "These values are gathered from the members' own records, and the series may have further members that aren't given here. A pair of members is compared in the methods that have both. The methods disagree on it if two put it in opposite orders, each by more than any stated margin, and it's otherwise too close to tell if one is within that margin. Signs are counted likewise. A percentage is null where the mean size is within the margin. Agreement between methods doesn't show that they're right.", "quantities": [{"quantity": "adsorption energy, in eV", "methods_and_checks": ["Plane-wave PAW DFT, with one adsorbate in a periodic slab's cell. A learned potential proposed the poses, r²SCAN+rVV10 relaxed the best, and the other functionals took its lowest structure, which they relaxed again on metals and left as it was elsewhere, so another form may be lower in them. Each value is for the lowest structure found in which the adsorbate stays whole, counted from the clean slab and the free adsorbate, and is negative for binding. A member that reacted in every start, or in effect in its lowest structure, is missing. Reactions weren't searched for and no barrier was calculated, so a member with no remark on a lower product may be only metastable too. Members can also differ in their cell, as each one's coverage shows, and unlike surfaces in their slab's thickness and in how fully they're ended."], "members": [{"member": "NH2", "note": "0.9 per nm²; N bonded to the surface's Zr at 2.37 Å; counted from a metastable form of the clean slab; its class is unchecked against measurements", "r²SCAN+rVV10": -1.65, "rev-vdW-DF2": -1.71, "RPBE-D3": -1.41, "HSE06-D3": -1.51, "ωB97M-V": -1.42}, {"member": "OH", "note": "0.9 per nm²; O bonded to the surface's Zr at 2.18 Å, with 1 Zr–O bond of the slab opened; counted from a metastable form of the clean slab; its class is unchecked against measurements", "r²SCAN+rVV10": -2.53, "rev-vdW-DF2": -2.49, "RPBE-D3": -2.09, "HSE06-D3": -2.37, "ωB97M-V": -2.4}, {"member": "F", "note": "0.9 per nm²; F bonded to the surface's Zr at 2.03 Å, with 1 Zr–O bond of the slab opened; counted from a metastable form of the clean slab; its class is unchecked against measurements", "r²SCAN+rVV10": -3.74, "rev-vdW-DF2": -3.63, "RPBE-D3": -3.14, "HSE06-D3": -3.61, "ωB97M-V": -3.62}], "agreement": {"margin": 0.05, "all methods": {"on_each_member's_sign": {"agree": 3, "disagree": 0}, "on_each_pair's_order": {"agree": 3, "disagree": 0}}, "rev-vdW-DF2 against r²SCAN+rVV10": {"on_each_member's_sign": {"agree": 3, "disagree": 0}, "on_each_pair's_order": {"agree": 3, "disagree": 0}, "mean_difference": 0.03, "mean_absolute_difference_as_percent_of_the_mean_size": 2.7, "mean_absolute_difference_in_changes_between_members_as_percent_of_their_mean_size": 8.1}, "RPBE-D3 against r²SCAN+rVV10": {"on_each_member's_sign": {"agree": 3, "disagree": 0}, "on_each_pair's_order": {"agree": 3, "disagree": 0}, "mean_difference": 0.427, "mean_absolute_difference_as_percent_of_the_mean_size": 16.2, "mean_absolute_difference_in_changes_between_members_as_percent_of_their_mean_size": 17.2}, "HSE06-D3 against r²SCAN+rVV10": {"on_each_member's_sign": {"agree": 3, "disagree": 0}, "on_each_pair's_order": {"agree": 3, "disagree": 0}, "mean_difference": 0.143, "mean_absolute_difference_as_percent_of_the_mean_size": 5.4, "mean_absolute_difference_in_changes_between_members_as_percent_of_their_mean_size": 1.4}, "ωB97M-V against r²SCAN+rVV10": {"on_each_member's_sign": {"agree": 3, "disagree": 0}, "on_each_pair's_order": {"agree": 3, "disagree": 0}, "mean_difference": 0.16, "mean_absolute_difference_as_percent_of_the_mean_size": 6.1, "mean_absolute_difference_in_changes_between_members_as_percent_of_their_mean_size": 5.3}}}]}